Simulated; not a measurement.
{"formula": "NaV2SbO8", "space_group": "C2/m", "property": "orbital make-up of the electronic states", "method": {"name": "r²SCAN, with Löwdin's projections of the states", "program": "our DFT code", "known_error": "In our tests on 61 crystals, our DFT code and VASP agreed within 0.05 eV on a centre and 1 point on a share nine times in ten, but another choice of orbitals often changes a share by 10 to 60% of itself, and typically moves a centre by 0.1 eV, or by 0.3 for an early metal's d and 0.7 for a metal's p."}, "notes": ["Our DFT code projects the states on free atoms' orbitals, made orthogonal by Löwdin's method, and our own script averages over energy, so counts and shares are approximate.", "A shell's centre is the mean energy of the middle 80% of its filled states, over all its element's atoms, and its marks are the means around their 10% and 90% points. Its count includes its share of the bonds, so a formally empty shell has one too.", "What a shell has below the lowest energy that is counted, as in the 2s bands of N, O and F, is left out, so its count can be short.", "Energies are from the valence-band top, and states are counted down to −12 eV, or −17 for Sb 5s. A shell may have gaps between its marks, so its centre is a mean and needn't be a level. Weight in a distant band can pull a mark far out, and the centre too.", "The shares of the highest filled and the lowest empty state are means over any states that are degenerate with them. Those within 0.3 eV can differ, since a flatter band nearby can outweigh that state.", "The rest of the states lies in shells that aren't named, such as most elements' outer s, or in no orbital, as between the atoms. Most metals' empty p shells aren't projected on, so their neighbours' counts and shares take in part of that weight.", "These states are calculated without spin–orbit coupling, which would split Sb 5p.", "The remaining notes are on the crystal's structure and ground state.", "In a chromate or an alkali metal's vanadate, the gap in r²SCAN can be too wide, as four were by 15 to 23% in our tests."], "values": {"filled_shells": {"V 3d": {"electrons_per_atom": 2.9, "centre_eV": -2.96, "lower_mark_eV": -4.8, "upper_mark_eV": -1.7}, "Sb 5s": {"electrons_per_atom": 0.6, "centre_eV": -7.97, "lower_mark_eV": -8.0, "upper_mark_eV": -7.4}, "Sb 5p": {"electrons_per_atom": 1.0, "centre_eV": -4.94, "lower_mark_eV": -5.2, "upper_mark_eV": -3.1}, "O 2p": {"electrons_per_atom": 4.8, "centre_eV": -2.13, "lower_mark_eV": -4.6, "upper_mark_eV": -0.6}}, "shares_within_0.3_eV_of_the_valence_band_top_percent": {"O 2p": 98, "V 3d": 1, "the rest": 1}, "shares_within_0.3_eV_of_the_conduction_band_bottom_percent": {"V 3d": 60, "O 2p": 19, "Sb 5s": 12, "Sb 5p": 1, "the rest": 8}, "shares_of_the_highest_filled_state_percent": {"O 2p": 98, "V 3d": 1, "the rest": 1}, "shares_of_the_lowest_empty_state_percent": {"V 3d": 60, "O 2p": 18, "Sb 5s": 13, "Sb 5p": 1, "the rest": 7}}, "structure": {"cell": {"a": 8.608, "b": 5.671, "c": 6.893, "beta": 90.65}, "sites": [["Na", "2a", 0, 0, 0], ["V", "4i", 0.3602, 0, 0.2736], ["Sb", "2c", 0, 0, 0.5], ["O", "4i", 0.226, 0, 0.4564], ["O", "4i", 0.2772, 0, 0.0648], ["O", "8j", 0.026, 0.2397, 0.7056]], "relaxed_in": "r²SCAN", "starting_structure": "a guess, made by putting other elements into another crystal's structure, and relaxing or resizing it with learned potentials"}, "ground_state": {"method": "r²SCAN", "program": "our DFT code", "energy_above_hull_meV_per_atom": 0, "magnetic_order": "none"}, "run_times": {"this_property": ["Our DFT code, r²SCAN single point with density of states (12 atoms, 144 k-points, 1,152-point k-mesh for the density of states): 16 s on 16 vCPUs (AMD EPYC)."]}}